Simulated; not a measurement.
{"formula": "Y3Mg2Sb3O14", "space_group": "R-3m", "property": "phonon spectrum", "method": {"name": "harmonic phonons by finite displacements in r²SCAN", "program": "Our DFT code for the forces and phonopy 4.13 for the interpolation, with our own scripts for the force constants and sums", "known_error": "In our tests of r²SCAN, 11 of 136 crystals with a measured structure had an imaginary mode, and in 7 crystals whose lowest mode was at 20i to 73i cm⁻¹, VASP's lay within 9 cm⁻¹ of it."}, "notes": ["The force constants are from frozen waves at 4 distinct wavevectors, on a superlattice that is at least 14 Å across.", "The LO–TO splitting is from Born charges and ε∞ found by perturbation theory in our DFT code with r²SCAN.", "The zone's boundary is listed only where a wave doubles the cell.", "The dispersion's lines are in the reciprocal axes of the conventional cell, and run from Γ up to the wave that doubles the primitive cell. A point with * is interpolated, which is least sure for the lowest branches, and can make a real mode imaginary. At ζ = 0 the longitudinal modes have their shift for that direction.", "A negative frequency is an imaginary one.", "Wavevectors q are in the reciprocal axes of the conventional cell.", "The values leave out spin–orbit coupling.", "The remaining notes are on the crystal's structure and ground state.", "The gap in r²SCAN is typically 20 to 30% too narrow, by our tests."], "caution": "Some of these results are doubtful; see the notes after them.", "values": {"has_imaginary_modes": true, "most_imaginary_frequency_cm-1": -108, "most_imaginary_at": "Γ", "highest_frequency_cm-1": 833, "optical_frequencies_at_gamma_cm-1": [-108, -108, 96, 123, 123, 130, 130, 148, 164, 164, 165, 194, 194, 196, 196, 210, 210, 214, 257, 262, 262, 271, 274, 307, 315, 315, 322, 322, 328, 335, 342, 342, 349, 349, 367, 368, 368, 389, 410, 410, 417, 417, 439, 474, 478, 478, 496, 498, 510, 514, 514, 618, 618, 650, 667, 694, 694, 746, 747, 747, 779, 815, 815], "frequencies_at_zone_boundary_cm-1": {"q = (1/2, 0, 1/2)": [-104, -44, 93, 95, 100, 101, 116, 144, 145, 145, 150, 151, 165, 168, 180, 181, 191, 198, 216, 226, 231, 237, 247, 258, 259, 276, 298, 301, 314, 322, 327, 339, 339, 342, 346, 358, 366, 385, 392, 394, 394, 407, 409, 411, 415, 431, 454, 471, 485, 490, 520, 520, 535, 551, 614, 628, 663, 674, 708, 718, 731, 736, 761, 792, 826, 827], "q = (0, 0, 3/2)": [-92, -92, 101, 104, 104, 105, 105, 147, 147, 153, 156, 156, 173, 179, 186, 186, 192, 192, 196, 196, 227, 267, 267, 274, 275, 275, 275, 298, 303, 320, 321, 334, 339, 339, 347, 347, 349, 349, 386, 386, 409, 409, 412, 412, 420, 444, 444, 454, 474, 494, 504, 537, 537, 562, 650, 663, 663, 667, 667, 710, 737, 737, 779, 788, 819, 819], "q = (0, 1/2, 1)": [-87, -68, 68, 104, 104, 109, 124, 133, 149, 159, 160, 166, 169, 169, 183, 186, 196, 203, 206, 226, 236, 243, 247, 252, 257, 270, 290, 292, 313, 324, 325, 329, 339, 349, 357, 360, 363, 373, 373, 380, 382, 402, 411, 421, 423, 437, 445, 472, 483, 485, 509, 521, 545, 562, 612, 646, 652, 671, 708, 708, 731, 756, 760, 789, 819, 831]}, "dispersion_cm-1": {"(ζ, 0, 0)": {"ζ = 0": [-108, -82, 0, 0, 0, 96, 123, 125, 130, 137, 148, 164, 165, 167, 194, 194, 196, 199, 210, 210, 214, 257, 262, 271, 274, 288, 307, 315, 315, 322, 322, 328, 335, 342, 349, 349, 367, 367, 368, 389, 403, 410, 410, 417, 439, 468, 474, 478, 496, 498, 510, 514, 514, 544, 618, 618, 650, 667, 694, 723, 746, 747, 779, 793, 815, 815], "ζ = 3/4*": [-98, -68, 92, 94, 101, 118, 128, 136, 136, 146, 150, 157, 163, 169, 176, 180, 190, 205, 212, 214, 227, 252, 257, 270, 272, 274, 279, 304, 311, 318, 323, 332, 336, 342, 352, 362, 362, 366, 379, 381, 398, 405, 408, 414, 416, 447, 450, 468, 477, 492, 506, 528, 539, 557, 629, 642, 656, 676, 695, 696, 738, 768, 770, 774, 822, 823], "ζ = 3/2": [-87, -68, 68, 104, 104, 109, 124, 133, 149, 159, 160, 166, 169, 169, 183, 186, 196, 203, 206, 226, 236, 243, 247, 252, 257, 270, 290, 292, 313, 324, 325, 329, 339, 349, 357, 360, 363, 373, 373, 380, 382, 402, 411, 421, 423, 437, 445, 472, 483, 485, 509, 521, 545, 562, 612, 646, 652, 671, 708, 708, 731, 756, 760, 789, 819, 831]}, "(ζ, ζ, 0)": {"ζ = 0": [-108, -82, 0, 0, 0, 96, 123, 125, 130, 137, 148, 164, 165, 167, 194, 194, 196, 199, 210, 210, 214, 257, 262, 271, 274, 288, 307, 315, 315, 322, 322, 328, 335, 342, 349, 349, 367, 367, 368, 389, 403, 410, 410, 417, 439, 468, 474, 478, 496, 498, 510, 514, 514, 544, 618, 618, 650, 667, 694, 723, 746, 747, 779, 793, 815, 815], "ζ = 1/3*": [-87, -71, 92, 108, 114, 118, 121, 124, 131, 142, 156, 162, 164, 174, 181, 191, 193, 208, 214, 225, 230, 231, 245, 252, 266, 281, 284, 298, 309, 322, 328, 338, 344, 346, 355, 359, 364, 372, 377, 389, 393, 399, 406, 418, 426, 436, 446, 471, 486, 486, 514, 517, 549, 551, 611, 636, 653, 693, 696, 726, 727, 737, 748, 808, 811, 833], "ζ = 1/2": [-87, -68, 68, 104, 104, 109, 124, 133, 149, 159, 160, 166, 169, 169, 183, 186, 196, 203, 206, 226, 236, 243, 247, 252, 257, 270, 290, 292, 313, 324, 325, 329, 339, 349, 357, 360, 363, 373, 373, 380, 382, 402, 411, 421, 423, 437, 445, 472, 483, 485, 509, 521, 545, 562, 612, 646, 652, 671, 708, 708, 731, 756, 760, 789, 819, 831]}, "(0, 0, ζ)": {"ζ = 0": [-108, -108, 0, 0, 0, 96, 123, 123, 130, 130, 164, 164, 165, 166, 194, 194, 196, 196, 210, 210, 233, 257, 262, 262, 272, 300, 307, 315, 315, 322, 322, 328, 342, 342, 349, 349, 357, 368, 368, 369, 389, 410, 410, 417, 417, 465, 478, 478, 491, 496, 510, 514, 514, 534, 618, 618, 650, 694, 694, 746, 747, 747, 759, 779, 815, 815], "ζ = 3/4*": [-101, -101, 60, 60, 97, 104, 120, 120, 136, 136, 158, 158, 160, 179, 191, 191, 201, 201, 204, 204, 235, 257, 266, 266, 276, 284, 284, 299, 305, 331, 335, 338, 338, 341, 341, 352, 353, 353, 376, 376, 400, 409, 409, 413, 413, 459, 459, 468, 483, 491, 505, 529, 529, 550, 633, 633, 650, 688, 688, 723, 742, 742, 778, 779, 817, 817], "ζ = 3/2": [-92, -92, 101, 104, 104, 105, 105, 147, 147, 153, 156, 156, 173, 179, 186, 186, 192, 192, 196, 196, 227, 267, 267, 274, 275, 275, 275, 298, 303, 320, 321, 334, 339, 339, 347, 347, 349, 349, 386, 386, 409, 409, 412, 412, 420, 444, 444, 454, 474, 494, 504, 537, 537, 562, 650, 663, 663, 667, 667, 710, 737, 737, 779, 788, 819, 819]}}, "density_of_states": {"bin_width_cm-1": 50, "percent_of_modes": [0, 2, 10, 10, 8, 8, 10, 10, 8, 5, 5, 1, 3, 4, 5, 3, 3], "percent_imaginary": 3.0}, "mean_frequency_cm-1": null, "zero_point_energy_meV_per_atom": null, "vibrational_entropy_J_per_K_mol_atoms": null, "isochoric_heat_capacity_J_per_K_mol_atoms": null}, "structure": {"cell": {"a": 7.315, "c": 17.252}, "sites": [["Y", "9d", 0.5, 0, 0.5], ["Mg", "3a", 0, 0, 0], ["Mg", "3b", 0, 0, 0.5], ["Sb", "9e", 0.5, 0, 0], ["O", "6c", 0, 0, 0.1168], ["O", "18h", 0.136, 0.864, 0.6891], ["O", "18h", 0.146, 0.854, 0.4444]], "relaxed_in": "r²SCAN", "starting_structure": "a guess, made by putting other elements into another crystal's structure, and relaxing or resizing it with learned potentials"}, "ground_state": {"method": "r²SCAN", "program": "our DFT code", "energy_above_hull_meV_per_atom": 0, "magnetic_order": "none"}, "notes_on_the_results": {"notes": ["There are imaginary modes at 4 of the 4 wavevectors that were calculated. The lowest calculated mode is 108i cm⁻¹ at Γ. It has 77% of its kinetic energy on Mg and 14% on O, and moves the atoms mostly perpendicular to c. Mg moves furthest. So the crystal would distort at 0 K, unless zero-point motion prevents it. Heat can make such a structure stable, which harmonic phonons can't show.", "The optical frequencies at Γ are without the shift of the longitudinal modes, which takes none above the highest.", "The sums over the modes don't count as values, since they need every mode to be real. With every imaginary mode, which is 3.0% of all, taken as a real one of the same size, the sums over the zone give a mean frequency of 370 cm⁻¹, a zero-point energy of 68.8 meV per atom, and at 298 K an entropy of 18.6 and a heat capacity of 18.8 J/(K·mol of atoms). The lowest gap in the spectrum runs from 562 to 610 cm⁻¹."]}, "run_times": {"this_property": ["Our DFT code, r²SCAN single point (22 atoms, 4×4×4 k-mesh): 14 s on 4 vCPUs (AMD EPYC).", "Our DFT code, r²SCAN single point, 70 runs: from 7 s (22 atoms, 4×4×4 k-mesh) to 32 s (44 atoms, 32 k-points) on 16 vCPUs (AMD EPYC), summing to 26 min.", "Our DFT code, r²SCAN DFPT permittivity and Born charges with their ground state (22 atoms, 50 k-points, further k-points of its own for the field's response): 20 s on 16 vCPUs (AMD EPYC).", "phonopy, phonon spectrum and thermal properties from given force constants (22 atoms): 4 s on 4 vCPUs (AMD EPYC).", "phonopy, phonon density of states from given force constants (22 atoms): 2 s on 4 vCPUs (AMD EPYC).", "phonopy, phonon dispersion from given force constants (22 atoms): 2 s on 4 vCPUs (AMD EPYC).", "Together these used 7.0 vCPU-hours."]}}